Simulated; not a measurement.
{"material": "Cmcm Pd₃Te₂(010) on I-42d ZnGeAs₂(110)", "family": "metals on semiconductors and insulators", "design": {"substrate": "ZnGeAs2", "film": "Pd3Te2", "fit": 1}, "method": "One abrupt interface between two stoichiometric slabs in vacuum, at 0 K, with the film strained to the substrate. Indices are on the axes of each space group's standard setting. Each crystal was relaxed beforehand in r²SCAN+rVV10 in VASP. The learned potential PET-MAD ranked its faces and endings, and with D3 chose the arrangement, and but for magnetic metals and some other magnets set the film's thinning and inner displacements and each slab's far face, which DFT holds as they are. r²SCAN+rVV10 in our DFT code (PAW, 480 eV, dipole correction) relaxed up to 6 Å on each side of the interface, and the same atoms of each slab alone, for up to three pairs of endings. The values are those of the pair with the highest work of separation less the cost of its two cuts, which is the potential's less what the bare slabs gain in DFT. Band edges are those of the unstrained bulk crystals in HSE06, plus any spin–orbit shift from r²SCAN in VASP, lined up by the atoms' potentials in each slab's middle, and followed to the interface along any field there.", "check_against_measurements": {"summary": "The barriers were compared with published measurements on 249 pairs, whatever face was measured and with a pair's two barriers related by its measured gap, and were 0.45 eV off for electrons and 0.53 for holes (root mean square), with the largest misses on wide gaps. Their differences between two substrates under one metal beat predicting none, though for electrons only narrowly without the gaps of over 5 eV, but those between two metals on one substrate didn't: they were 0.44 eV off against 0.38, though 70% of those measured at 0.2 eV or more had the right sign. The works were compared with those of 62 pairs, mostly from liquid drops on ceramics or glass and then raised by 28% (the median by which the solid metals' calculated surface energies exceed their liquids' measured surface tensions), and were 0.76 J/m² too high on average, most of all on nitrides, SiC and diamond, and their differences were worse than predicting none (1.04 against 0.54 J/m²). The dipole is unchecked. Where two metals' barriers were calculated to differ by 0.65 eV or more, the measured difference was typically a third of that, so a ranking of metals is the calculation's, and may not hold in real contacts. The 25 electron barriers that were calculated at 0.6 eV or less, with 1.5 eV or more for holes, were 0.5 eV too low on average. About a fifth of the library was added after this comparison: most of its magnets, ordered alloys and semimetals, every crystal of over 24 atoms, and those with Pr, Nd or a noble gas. Eleven electron barriers with those metals, seven of them Cr's, were then 0.77 eV off, or 0.43 without Cr on BN, which was 2.2 eV too low. Three more were stopped unfinished.", "properties": {"electron barrier": {"bar": "missed, with an error in a change of substrate of 0.63 eV, against a bar of 0.40 and 1.31 for predicting no change", "least_change_taken_as_resolved": "0.65 eV"}, "hole barrier": {"bar": "missed, with an error in a change of substrate of 0.80 eV, against a bar of 0.40 and 1.71 for predicting no change", "least_change_taken_as_resolved": "0.8 eV"}}, "failed": {"a barrier's change between two metals on one substrate": "an error of 0.44 eV, against a bar of 0.40 and 0.38 for predicting no change", "work of separation": "an error in a change of 1.04 J/m², against a bar of 0.45 and 0.54 for predicting no change"}}, "known_limit": "Against measurements of liquid metals on crystals with a gap, this method's works of separation did worse than predicting no change. They are those of ideal, clean faces, and can be many times the measured ones, above all on diamond, SiC and nitrides. Our DFT code often warns that a k-mesh, which is shifted off Γ, lacks the crystal's symmetry. For 107 bulk crystals with that warning, the HSE06 gaps were within 0.1 eV of VASP's. Its effect on the slabs is untested.", "warnings": ["Nothing tests how far the two crystals would react in time, or whether this interface could be grown. Other faces, endings or oxygen contents can give very different values."], "substrate": {"formula": "ZnGeAs2", "space_group": "I-42d", "lattice_lengths_A": [5.655, 5.655, 11.166], "face": "(110)", "cells_in_the_ending": 1, "outer_planes_before_relaxing": "ZnGeAs₂, ZnGeAs₂ at 2.0 Å", "on_the_relaxed_bare_face": "each element's outermost atom lies at a depth of 0.0 Å for As, 0.8 Å for Zn and 0.8 Å for Ge", "hse06_gap_eV": 1.02, "r2scan_rvv10_gap_without_spin_orbit_coupling_eV": 0.65, "spin_orbit_coupling_included": true, "bare_ionisation_energy_eV": 5.14, "bare_electron_affinity_eV": 4.12}, "film": {"formula": "Pd3Te2", "space_group": "Cmcm", "lattice_lengths_A": [3.875, 12.691, 7.969], "face": "(010)", "cells_in_the_ending": 1, "outer_planes_before_relaxing": "Pd₂, Te₂ at 1.1 Å, Pd₂ at 2.2 Å", "on_the_relaxed_bare_face": "each element's outermost atom lies at a depth of 0.0 Å for Pd and 0.6 Å for Te", "note": "The lattice lengths are the unstrained crystal's, and the bare levels the strained film's.", "bare_work_function_eV": 4.64}, "fit": "3 cells of Pd₃Te₂(010) on 2 of ZnGeAs₂(110), with [001] along [1-10], in 89.3 Å² and 156 atoms; the film is strained by +0.4% and −4.0% in the plane and +2.5% along its normal", "values": {"electron_barrier_eV": 0.68, "hole_barrier_eV": 0.34, "work_of_separation_J_per_m2": 1.32, "shortest_distance_across_A": 2.42, "interface_dipole_eV": -0.16}, "standard_errors": {}, "definitions": {"electron_barrier_eV": "The substrate's conduction edge less the Fermi level.", "hole_barrier_eV": "The Fermi level less the substrate's valence edge.", "work_of_separation_J_per_m2": "The energy to part the interface into two relaxed slabs, with the film still strained.", "shortest_distance_across_A": "The shortest distance between an atom of the substrate and one of the film.", "interface_dipole_eV": "How far joining raises the film's levels against the substrate's, from where a common vacuum level puts them."}, "search": ["the learned potential PET-MAD, with D3's dispersion, relaxed 30 placings of 3 pairs of endings, and has a work of separation of 1.30 J/m² for this one", "ZnGeAs₂ ends, before relaxing and in one cell of its face, in ZnGeAs₂, ZnGeAs₂ at 2.0 Å", "Pd₃Te₂ ends, before relaxing and in one cell of its face, in Pd₂, Te₂ at 1.1 Å, Pd₂ at 2.2 Å"], "other_endings": ["in the same DFT with Pd₃Te₂ ending in Pd, Te₂ at 0.4 Å, Pd at 0.8 Å, Pd₂ at 2.5 Å, which ranks 0.42 J/m² behind: electron barrier 0.62 eV, hole barrier 0.40 eV, dipole +0.06 eV and work of separation 0.91 J/m², with a bare work function of 4.80 eV for Pd₃Te₂ and Pd–As nearest across (its joined cell's furthest atom, of Pd, moved 0.48 Å)", "in the same DFT with Pd₃Te₂ ending in Te, Pd₂ at 1.2 Å, Pd at 2.9 Å (the cut goes through a plane of Te₂, and leaves it partly filled, with Te), which ranks 0.58 J/m² behind: electron barrier 0.79 eV, hole barrier 0.23 eV, dipole +0.13 eV and work of separation 0.77 J/m², with a bare work function of 5.05 eV for Pd₃Te₂ and Pd–Ge nearest across (its joined cell's furthest atom, of Pd, moved 2.31 Å; less sure, for a rearranged joined cell)"], "bonding": "shortest distance across 2.42 Å (Pd–As, the film's atom first); contacts within 1.17 times their covalent radii and 0.7 Å of both atoms' shortest: Pd–As 6.7 per nm² at 2.42–2.81 Å, Pd–Ge 2.2 per nm² at 2.50–2.55 Å, Pd–Zn 3.4 per nm² at 2.70–3.04 Å, Te–Ge 1.1 per nm² at 2.78 Å, Te–Zn 1.1 per nm² at 2.93 Å", "structure": {"cell_A": [[4.657, 6.502, 0.0], [-9.078, 6.502, 0.0], [0.0, 0.0, 50.4]], "symbols": "As Zn Ge As As Zn Ge As As Zn Ge As As Zn Ge As As Zn Ge As As Zn Ge As As Zn Ge As As Zn Ge As As Zn Ge As As Zn Ge As As Zn Ge As As Zn Ge As As Zn Ge As As Zn Ge As As Zn Ge As As Zn Ge As As Zn Ge As As Zn Ge As As Zn Ge As As Zn Ge As As Zn Ge As As Zn Ge As As Zn Ge As As Zn Ge As Pd Te Te Pd Pd Pd Te Te Pd Pd Pd Te Te Pd Pd Pd Te Te Pd Pd Pd Te Te Pd Pd Pd Te Te Pd Pd Pd Te Te Pd Pd Pd Te Te Pd Pd Pd Te Te Pd Pd Pd Te Te Pd Pd Pd Te Te Pd Pd Pd Te Te Pd Pd", "substrate_atoms": 96, "positions_from_the_learned_potential_A": [[1.35, 3.98, 7.52], [-0.75, 3.07, 8.29], [-5.36, 6.15, 8.32], [-3.23, 7.16, 7.75], [-6.75, 7.35, 9.87], [2.26, 3.31, 9.74], [-9.04, 6.49, 9.85], [-4.47, 10.55, 9.89], [-3.32, 7.3, 11.88], [-5.63, 6.5, 11.89], [-1.12, 3.24, 11.88], [1.19, 4.05, 11.85], [-4.45, 10.56, 13.87], [-9.08, 6.5, 13.87], [-6.75, 9.75, 13.87], [-6.78, 7.32, 13.88], [1.2, 4.07, 15.87], [-1.11, 3.25, 15.87], [-5.64, 6.5, 15.87], [-3.35, 7.31, 15.88], [-6.78, 7.31, 17.87], [2.33, 3.25, 17.87], [-9.08, 6.5, 17.87], [-4.45, 10.57, 17.87], [-3.34, 7.32, 19.87], [1.22, 6.5, 19.87], [-1.11, 3.25, 19.87], [1.19, 4.06, 19.87], [-4.45, 10.56, 21.87], [0.0, 0.0, 21.87], [2.33, 3.25, 21.87], [-6.78, 7.32, 21.87], [1.2, 4.07, 23.87], [-1.11, 3.25, 23.87], [-5.64, 6.5, 23.87], [-3.35, 7.31, 23.87], [-6.85, 7.36, 25.82], [2.3, 3.29, 25.89], [4.6, 6.53, 25.9], [-4.49, 10.61, 25.83], [-3.46, 7.36, 27.69], [1.25, 6.5, 27.96], [-1.07, 3.26, 27.97], [1.25, 4.06, 27.95], [-4.11, 10.38, 29.96], [-8.66, 6.37, 29.84], [-6.5, 9.59, 29.76], [-6.34, 7.17, 29.98], [-5.52, 3.98, 7.52], [-2.96, 9.57, 8.29], [1.51, 6.15, 8.32], [3.64, 7.16, 7.75], [0.11, 7.35, 9.87], [-4.6, 3.31, 9.74], [-2.17, 6.49, 9.85], [-2.26, 4.05, 9.89], [3.54, 7.3, 11.88], [1.24, 6.5, 11.89], [-3.33, 9.74, 11.88], [-1.02, 10.55, 11.85], [-2.24, 4.06, 13.87], [-2.21, 6.5, 13.87], [-4.54, 3.25, 13.87], [0.09, 7.32, 13.88], [-5.67, 4.07, 15.87], [-3.32, 9.75, 15.87], [1.22, 6.5, 15.87], [3.52, 7.31, 15.88], [0.09, 7.31, 17.87], [-4.54, 3.25, 17.87], [-2.21, 6.5, 17.87], [-2.24, 4.07, 17.87], [-1.13, 0.81, 19.87], [-5.64, 6.5, 19.87], [-3.32, 9.75, 19.87], [-1.02, 10.56, 19.87], [-2.24, 4.06, 21.87], [-2.21, 6.5, 21.87], [-4.54, 3.25, 21.87], [0.09, 7.32, 21.87], [-5.67, 4.07, 23.87], [-3.32, 9.75, 23.87], [1.22, 6.5, 23.87], [3.52, 7.31, 23.87], [0.14, 7.29, 25.9], [-4.49, 3.23, 25.84], [-2.17, 6.47, 25.85], [-2.18, 4.02, 25.9], [-1.07, 0.79, 28.04], [-5.71, 6.45, 27.71], [-3.3, 9.76, 27.74], [-1.01, 10.55, 27.81], [-2.37, 4.25, 29.81], [-2.48, 6.79, 29.8], [0.08, 9.7, 29.81], [-0.09, 7.31, 29.81], [-1.21, 10.69, 42.88], [-3.19, 4.72, 42.75], [-0.85, 7.99, 42.75], [-3.53, 7.43, 42.14], [-2.09, 9.46, 40.59], [-4.99, 5.42, 40.59], [-3.54, 7.44, 39.52], [-2.73, 11.78, 39.31], [-1.17, 7.54, 38.27], [-2.88, 5.18, 38.27], [0.27, 9.62, 36.63], [-4.7, 5.82, 36.03], [-2.37, 9.06, 36.1], [-5.08, 8.57, 35.78], [-3.12, 10.62, 34.01], [-6.45, 6.65, 34.05], [-5.04, 8.8, 33.12], [-5.6, 4.23, 32.2], [-2.83, 8.84, 31.59], [-4.49, 6.64, 31.59], [-4.23, 12.85, 42.88], [-6.22, 6.89, 42.75], [-3.87, 10.16, 42.75], [-6.56, 9.6, 42.14], [-5.12, 11.63, 40.59], [-8.02, 7.58, 40.59], [-6.57, 9.61, 39.52], [3.33, 7.44, 39.31], [-4.2, 9.71, 38.27], [-5.91, 7.34, 38.27], [-7.32, 5.25, 36.63], [-7.74, 7.94, 36.22], [-5.35, 11.27, 36.22], [1.03, 4.17, 35.89], [2.47, 6.2, 34.18], [-0.54, 2.0, 34.15], [0.9, 4.1, 33.32], [-4.26, 12.76, 32.8], [2.93, 4.48, 31.77], [-7.65, 8.47, 31.79], [1.82, 8.52, 42.88], [-0.16, 2.55, 42.75], [2.18, 5.82, 42.75], [-0.5, 5.27, 42.14], [0.93, 7.3, 40.59], [-1.97, 3.25, 40.59], [-0.51, 5.27, 39.52], [0.3, 9.61, 39.31], [1.85, 5.37, 38.27], [0.15, 3.01, 38.27], [3.28, 7.47, 36.68], [-1.73, 3.67, 36.14], [0.6, 6.92, 36.13], [-2.05, 6.38, 35.61], [-0.72, 8.57, 33.94], [-3.51, 4.21, 34.05], [-2.1, 6.4, 32.87], [1.78, 8.38, 32.76], [0.49, 6.23, 31.9], [-1.27, 3.83, 31.93]], "relaxed_positions_A": [[1.35, 3.98, 7.52], [-0.75, 3.07, 8.29], [-5.36, 6.15, 8.32], [-3.23, 7.16, 7.75], [-6.75, 7.35, 9.87], [2.26, 3.31, 9.74], [-9.04, 6.49, 9.85], [-4.47, 10.55, 9.89], [-3.32, 7.3, 11.88], [-5.63, 6.5, 11.89], [-1.12, 3.24, 11.88], [1.19, 4.05, 11.85], [-4.45, 10.56, 13.87], [-9.08, 6.5, 13.87], [-6.75, 9.75, 13.87], [-6.78, 7.32, 13.88], [1.2, 4.07, 15.87], [-1.11, 3.25, 15.87], [-5.64, 6.5, 15.87], [-3.35, 7.31, 15.88], [-6.78, 7.31, 17.87], [2.33, 3.25, 17.87], [-9.08, 6.5, 17.87], [-4.45, 10.57, 17.87], [-3.34, 7.32, 19.87], [1.22, 6.5, 19.87], [-1.11, 3.25, 19.87], [1.19, 4.06, 19.87], [-4.45, 10.56, 21.87], [0.0, 0.0, 21.87], [2.33, 3.25, 21.87], [-6.78, 7.32, 21.87], [1.2, 4.07, 23.87], [-1.11, 3.25, 23.87], [-5.64, 6.5, 23.87], [-3.35, 7.31, 23.87], [-6.85, 7.35, 25.82], [2.31, 3.28, 25.88], [4.6, 6.53, 25.92], [-4.48, 10.61, 25.83], [-3.44, 7.35, 27.69], [1.27, 6.48, 27.97], [-1.04, 3.24, 27.98], [1.28, 4.04, 27.96], [-4.12, 10.34, 29.95], [-8.67, 6.34, 29.9], [-6.51, 9.55, 29.78], [-6.33, 7.13, 30.01], [-5.52, 3.98, 7.52], [-2.96, 9.57, 8.29], [1.51, 6.15, 8.32], [3.64, 7.16, 7.75], [0.11, 7.35, 9.87], [-4.6, 3.31, 9.74], [-2.17, 6.49, 9.85], [-2.26, 4.05, 9.89], [3.54, 7.3, 11.88], [1.24, 6.5, 11.89], [-3.33, 9.74, 11.88], [-1.02, 10.55, 11.85], [-2.24, 4.06, 13.87], [-2.21, 6.5, 13.87], [-4.54, 3.25, 13.87], [0.09, 7.32, 13.88], [-5.67, 4.07, 15.87], [-3.32, 9.75, 15.87], [1.22, 6.5, 15.87], [3.52, 7.31, 15.88], [0.09, 7.31, 17.87], [-4.54, 3.25, 17.87], [-2.21, 6.5, 17.87], [-2.24, 4.07, 17.87], [-1.13, 0.81, 19.87], [-5.64, 6.5, 19.87], [-3.32, 9.75, 19.87], [-1.02, 10.56, 19.87], [-2.24, 4.06, 21.87], [-2.21, 6.5, 21.87], [-4.54, 3.25, 21.87], [0.09, 7.32, 21.87], [-5.67, 4.07, 23.87], [-3.32, 9.75, 23.87], [1.22, 6.5, 23.87], [3.52, 7.31, 23.87], [0.15, 7.28, 25.9], [-4.47, 3.22, 25.84], [-2.16, 6.46, 25.84], [-2.16, 4.01, 25.91], [-1.05, 0.76, 28.07], [-5.7, 6.45, 27.7], [-3.28, 9.76, 27.73], [-0.99, 10.54, 27.81], [-2.36, 4.25, 29.8], [-2.55, 6.79, 29.85], [0.09, 9.66, 29.8], [-0.12, 7.27, 29.8], [-1.24, 10.72, 42.87], [-3.22, 4.75, 42.74], [-0.88, 8.02, 42.75], [-3.56, 7.47, 42.13], [-2.13, 9.5, 40.58], [-5.03, 5.45, 40.58], [-3.57, 7.47, 39.52], [-2.76, 11.81, 39.3], [-1.21, 7.57, 38.26], [-2.91, 5.21, 38.26], [0.27, 9.65, 36.61], [-4.75, 5.85, 36.08], [-2.4, 9.1, 36.12], [-5.11, 8.59, 35.8], [-3.11, 10.61, 33.98], [-6.47, 6.65, 34.08], [-5.09, 8.81, 33.19], [-5.64, 4.18, 32.16], [-2.9, 8.82, 31.59], [-4.55, 6.58, 31.68], [-4.26, 12.89, 42.87], [-6.25, 6.92, 42.74], [-3.91, 10.19, 42.75], [-6.59, 9.63, 42.13], [-5.15, 11.66, 40.58], [-8.05, 7.62, 40.58], [-6.6, 9.64, 39.52], [3.29, 7.47, 39.3], [-4.23, 9.74, 38.26], [-5.94, 7.38, 38.26], [-7.38, 5.3, 36.62], [-7.78, 7.97, 36.23], [-5.39, 11.29, 36.24], [0.99, 4.22, 35.87], [2.44, 6.22, 34.17], [-0.57, 2.0, 34.12], [0.87, 4.1, 33.29], [-4.26, 12.74, 32.82], [2.92, 4.51, 31.77], [-7.63, 8.47, 31.81], [1.79, 8.55, 42.87], [-0.2, 2.58, 42.74], [2.14, 5.85, 42.75], [-0.54, 5.3, 42.13], [0.9, 7.33, 40.58], [-2.0, 3.28, 40.58], [-0.55, 5.31, 39.52], [0.27, 9.64, 39.3], [1.82, 5.4, 38.26], [0.11, 3.04, 38.26], [3.24, 7.49, 36.68], [-1.76, 3.71, 36.12], [0.57, 6.96, 36.14], [-2.1, 6.42, 35.62], [-0.67, 8.62, 33.93], [-3.55, 4.33, 33.96], [-2.11, 6.47, 32.89], [1.77, 8.41, 32.78], [0.5, 6.26, 31.91], [-1.29, 3.86, 31.93]], "largest_force_eV_per_A": 0.024}, "run_times": ["structure search with the learned potential PET-MAD and D3 (156 atoms): 339 s on 16 vCPUs (AMD EPYC).", "r²SCAN+rVV10 potentials and edges of a bulk crystal in our DFT code (8 atoms): 7 s on 16 vCPUs (Intel Xeon).", "HSE06 band edges of a bulk crystal in our DFT code (8 atoms): 28 s on 16 vCPUs (Intel Xeon).", "r²SCAN+rVV10 relaxation of a slab in our DFT code, 7 runs (60 to 156 atoms): 74 to 641 s each on 16 vCPUs (AMD EPYC, Intel Xeon).", "r²SCAN+rVV10 single point of a slab in our DFT code, 3 runs (156 atoms): 271 to 432 s each on 60 vCPUs (Intel Xeon).", "r²SCAN+rVV10 single point of a slab in our DFT code, 4 runs (60 to 96 atoms): 70 to 295 s each on 16 vCPUs (Intel Xeon)."]}